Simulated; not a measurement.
{"material": "P6₃/mmc WB₂(0001) on P-3m1 GeSb₄Te₇(0001)", "family": "metals on semiconductors and insulators", "design": {"substrate": "GeSb4Te7", "film": "WB2", "fit": 1}, "method": "Our DFT code. r²SCAN+rVV10 with PAW at 480 eV and a dipole correction, on two stoichiometric slabs that meet at one interface, in vacuum. A metal's slab is about 12 Å thick, and another's about 18 to 22 Å, or less in the densest crystals. The learned potential PET-MAD, with D3, thins the strained film, relaxes each slab's far face, and searches the placings of a few stored endings. It moves a magnetic metal, and some other magnets, only as a whole, and those thin as a usual metal does. For up to three pairs of endings, DFT then relaxes up to 6 Å on each side of the interface, with the rest of the film rigid, and the same atoms of each slab alone. The values are those of the pair with the highest work of separation less the cost of its two cuts, which is the potential's less what the bare slabs gain in DFT. Band edges are the unstrained bulk crystals' in HSE06, plus spin–orbit shifts from r²SCAN in VASP where an element is as heavy as Cu (in a magnet, only with Se, Br, Te or I). They are lined up by the atoms' potentials in each slab's middle, and followed to the interface along any field there. Where a metal's carriers enter r²SCAN's own bands, they are read just behind the relaxed atoms. The crystals were relaxed once beforehand in VASP's r²SCAN+rVV10, and PET-MAD ranked their faces.", "check_against_measurements": {"summary": "The barriers were compared with published measurements on 249 pairs, whatever face was measured and with a pair's two barriers related by its measured gap, and were 0.45 eV off for electrons and 0.53 for holes (root mean square), with the largest misses on wide gaps. Their differences between two substrates under one metal beat predicting none, though for electrons only narrowly without the gaps of over 5 eV, but those between two metals on one substrate didn't: they were 0.44 eV off against 0.38, though 70% of those measured at 0.2 eV or more had the right sign. The works were compared with those of 62 pairs, mostly from liquid drops on ceramics or glass and then raised by 28% (the median by which the solid metals' calculated surface energies exceed their liquids' measured surface tensions), and were 0.76 J/m² too high on average, most of all on nitrides, SiC and diamond, and their differences were worse than predicting none (1.04 against 0.54 J/m²). The dipole is unchecked. Where two metals' barriers were calculated to differ by 0.65 eV or more, the measured difference was typically a third of that, so a ranking of metals is the calculation's, and may not hold in real contacts. The 25 electron barriers that were calculated at 0.6 eV or less, with 1.5 eV or more for holes, were 0.5 eV too low on average. About a fifth of the library was added after this comparison: most of its magnets, ordered alloys and semimetals, every crystal of over 24 atoms, and those with Pr, Nd or a noble gas. Eleven electron barriers with those metals, seven of them Cr's, were then 0.77 eV off, or 0.43 without Cr on BN, which was 2.2 eV too low. Three more were stopped unfinished.", "properties": {"electron barrier": {"bar": "missed, with an error in a change of substrate of 0.63 eV, against a bar of 0.40 and 1.31 for predicting no change", "least_change_taken_as_resolved": "0.65 eV"}, "hole barrier": {"bar": "missed, with an error in a change of substrate of 0.80 eV, against a bar of 0.40 and 1.71 for predicting no change", "least_change_taken_as_resolved": "0.8 eV"}}, "failed": {"a barrier's change between two metals on one substrate": "an error of 0.44 eV, against a bar of 0.40 and 0.38 for predicting no change", "work of separation": "an error in a change of 1.04 J/m², against a bar of 0.45 and 0.54 for predicting no change"}}, "known_limit": "Against measurements of liquid metals on crystals with a gap, this method's works of separation did worse than predicting no change. They are those of ideal, clean faces, and can be many times the measured ones, above all on diamond, SiC and nitrides.", "no_result": "The band edges of bulk GeSb₄Te₇ couldn't be calculated, so no DFT was run on the interface. The electrons did not reach self-consistency.", "run_times": ["r²SCAN+rVV10 potentials and edges of a bulk crystal in our DFT code (12 atoms): 17 s on 16 vCPUs (AMD EPYC).", "HSE06 band edges of a bulk crystal in our DFT code (12 atoms): 36 s on 16 vCPUs (AMD EPYC).", "a step, with no result: 393 s on 16 vCPUs (AMD EPYC).", "structure search with the learned potential PET-MAD and D3 (240 atoms): 890 s on 16 vCPUs (AMD EPYC)."]}